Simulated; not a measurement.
{"formula": "Hf2NiRh5", "space_group": "Pbam", "property": "Bader charges", "method": {"name": "r²SCAN, with Bader's analysis of the density", "program": "our DFT code", "known_error": "In our tests on over 100 crystals, our DFT code's and VASP's mean charges of an element differed by 0.01 e in the median, and by about 0.3 e at most, in perchlorates, where our DFT code's match a calculation with all the electrons."}, "notes": ["A Bader charge is not an oxidation state: in a salt it's usually smaller, and in an alloy it also counts how the atoms share the space.", "Our own script averages the atoms' charges, and gives any maximum of the density on a bond between two like atoms of a non-metal or metalloid to those atoms.", "Electrons between the atoms, as in an electride, count as an atom's unless the density has a maximum there.", "The values leave out spin–orbit coupling."], "values": {"mean_charges_e": {"Hf": 1.76, "Ni": -0.24, "Rh": -0.66}, "mean_basin_volumes_Å3": {"Hf": 11.7, "Ni": 12.5, "Rh": 16.3}}, "structure": {"cell": {"a": 5.479, "b": 10.944, "c": 3.911}, "sites": [["Hf", "4g", 0.2424, 0.3744, 0], ["Ni", "2b", 0, 0, 0.5], ["Rh", "2d", 0, 0.5, 0.5], ["Rh", "4g", 0.2369, 0.1219, 0], ["Rh", "4h", 0.0108, 0.7513, 0.5]], "relaxed_in": "r²SCAN", "starting_structure": "a guess, made by putting other elements into another crystal's structure, and relaxing or resizing it with learned potentials"}, "ground_state": {"method": "r²SCAN", "program": "our DFT code", "energy_above_hull_meV_per_atom": 3, "magnetic_order": "none"}, "run_times": {"this_property": ["Our DFT code, r²SCAN single point with Bader charges (16 atoms, 378 k-points): 24 s on 16 vCPUs (AMD EPYC)."]}}